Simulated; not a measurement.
{"formula": "IrNb3(PO4)6", "space_group": "R3", "property": "elastic stiffness", "method": {"name": "r²SCAN, from the stresses under strains of about 1% with the atoms relaxed, at 0 K", "program": "dft", "known_error": "In our tests of r²SCAN on semiconductors and insulators without moments, the bulk modulus was typically 6% from the measured one (167 crystals), and the shear modulus 4%, mostly too high (57)."}, "notes": ["The constants are the independent ones, in Voigt's notation, with x along a and y in the plane of a and b.", "The first three moduli are a polycrystal's, as Hill's means of Reuss's and Voigt's bounds, and they give the sound speeds and the Debye temperature. The hydrostatic bulk modulus is a single crystal's, in the limit of zero pressure. The minimum conductivity is Cahill's estimate of what vibrations alone would carry in the same solid fully disordered, at high temperature, and isn't the crystal's.", "An elastically stable crystal can still have unstable vibrations.", "The values leave out spin–orbit coupling.", "The remaining notes are on the crystal's structure and ground state.", "In our tests on compounds of Rh, Ir, Pd, Pt or Au with oxygen or a halogen, the gap in r²SCAN was typically 30 to 50% narrower than HSE06's, which may itself be too wide.", "With spin–orbit coupling a gap in r²SCAN is usually too narrow, so it needn't be nearer the real one than the gap without."], "structure": {"cell": {"a": 8.592, "c": 22.291}, "sites": [["Ir", "3a", 0, 0, 0.002], ["Nb", "3a", 0, 0, 0.2171], ["Nb", "3a", 0, 0, 0.4991], ["Nb", "3a", 0, 0, 0.7138], ["P", "9b", 0.0053, 0.2808, 0.105], ["P", "9b", 0.0067, 0.7179, 0.6079], ["O", "9b", 0.0067, 0.8188, 0.5508], ["O", "9b", 0.0041, 0.8153, 0.2664], ["O", "9b", 0.0565, 0.2152, 0.7605], ["O", "9b", 0.0719, 0.2209, 0.0525], ["O", "9b", 0.1471, 0.4786, 0.1167], ["O", "9b", 0.1587, 0.4743, 0.8297], ["O", "9b", 0.1764, 0.7146, 0.3278], ["O", "9b", 0.188, 0.7354, 0.614]], "relaxed_in": "r²SCAN", "starting_structure": "a guess, made by putting other elements into another crystal's structure, and relaxing or resizing it with learned potentials"}, "values": {"bulk_modulus_GPa": 62.5, "shear_modulus_GPa": 42.4, "young_modulus_GPa": 104, "poisson_ratio": 0.22, "elastically_stable": true, "elastic_constants_GPa": {"C11": 127, "C12": 23.6, "C13": 47.9, "C33": 76.7, "C44": 57.1, "C14": -12.7, "C15": 2.3}, "density_g_per_cm3": 3.64, "hydrostatic_bulk_modulus_GPa": 61.8, "bulk_modulus_bounds_GPa": [61.8, 63.2], "shear_modulus_bounds_GPa": [37.7, 47.2], "universal_anisotropy_index": 1.3, "bulk_over_shear_modulus": 1.47, "young_moduli_along_x_y_z_GPa": [93.8, 93.8, 46.2], "linear_compressibilities_along_x_y_z_per_TPa": [4.15, 4.15, 7.86], "longitudinal_sound_speed_km_per_s": 5.72, "transverse_sound_speed_km_per_s": 3.42, "mean_sound_speed_km_per_s": 3.78, "debye_temperature_K": 467, "minimum_lattice_thermal_conductivity_W_per_m_K": 1.2}, "ground_state": {"method": "r²SCAN", "program": "dft", "energy_above_hull_meV_per_atom": 0, "magnetic_order": "none"}, "run_times": {"this_property": ["r²SCAN relaxation in a fixed cell for the elastic constants, 5 runs (34 atoms, 50 k-points): from 24 s (4 steps) to 95 s (7 steps) on 16 vCPUs (AMD EPYC), summing to 5.9 min."]}}